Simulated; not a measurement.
{"subject": "Segregation of Ru to the Σ3 (112)[1-10] symmetric tilt boundary of Ir (fcc)", "series": ["Guests at the Σ3 (112)[1-10] symmetric tilt boundary of Ir (fcc), in which the guest changes", "Ru at the grain boundaries of Ir (fcc), in which the boundary changes", "Ru at the Σ3 (112)[1-10] symmetric tilt boundary of fcc metals, in which the host changes"], "method": "Plane-wave PAW r²SCAN, at a cutoff of 570 eV, with no spin–orbit coupling, zero-point energy or entropy. The periodic cell has 128 sites and one guest for every 0.72 nm² of the boundary, 8.6 Å from its images. Its size is fixed, and its second boundary, whose atoms are held, is 12.8 Å away. The learned potential PET-MAD proposed forms at the boundary from 20 starts. r²SCAN relaxed 5 of those forms, mostly the likeliest to be lowest. The perfect crystal, in a cell of 108 sites, was searched likewise. The starts had the guest both on sites and in holes, and an atom that it replaces goes to the perfect crystal. A guest beside a vacancy wasn't tried, and a large one may lie lower there. Relaxations ran to 0.015 eV/Å, looser than the program's default, on 5 k-points with a Gaussian smearing of 0.25 eV. Each energy is a single point on 31 k-points, at a smearing of 0.15 eV, with a search for lower electronic states, extrapolated to no smearing. In those the program solves a few k-points and interpolates to the rest, which isn't its default, and the search's trials take a coarser mesh. The other cells' meshes are about as dense. The other methods are such single points on r²SCAN's lowest structures, scaled to their own volume of Ir: PBEsol (360 eV, lengths × 0.9959) and RPBE (360 eV, lengths × 1.011). Neighbours are an element's atoms up to 1.25 times as far as its nearest. A segregation energy is a form's energy less that of the guest's lowest form in the perfect crystal, so a negative one means that the boundary binds it. Whether the guest would dissolve or precipitate isn't tested.", "known_errors": "In our tests on 14 cases in metals, twice the area moved the lowest segregation energy by 0.04 eV on average (6% of the mean size, and at most 0.20 eV), and the change in the work of separation by 0.05 eV on average (5% of the mean size, and at most 0.39 eV). Harder searches on other potentials found a form over 0.05 eV lower, in the bulk or at the boundary, in none of 40 random cases, and on the faces in 1 of 40.", "lab_check": "This sort missed its lab check, of segregation energies in metals. Differences between guests' enthalpies in one metal were off by 0.43 eV, or 139% of their measured size. The median of three of our higher-energy boundaries stood for a polycrystal. Ours is the lowest site's energy at 0 K, while a measurement is made hot, and averages over many sites.", "clean_boundary": {"method": "r²SCAN", "crystal": "fcc", "sigma": 3, "disorientation_deg": 60.0, "energy_J_m2": 0.97, "excess_volume_A": 0.23, "work_of_separation_J_m2": 4.98, "roomiest_hole_radius_A": 2.07, "roomiest_hole_radius_in_the_bulk_A": 1.92, "repeat_in_coincidence_cells": 1, "found_by": "A search of 2,336 trials on interatomic potentials, ranked by the learned PET-MAD, varied the grains' slide, the boundary's number of atoms and its repeat, at the crystal's composition. r²SCAN relaxed the lowest candidates, and this is the lowest of those that ended soundly, or the simplest that ties with it."}, "in_the_perfect_crystal": [{"form": "in place of Ir", "r²SCAN": {"site_without_the_guest": {"neighbours": "12 Ir at a mean 2.72 Å", "Voronoi_volume_A3": 14.2}, "guest_to_neighbours_A": {"Ir": [2.71, 2.71, 2.71, 2.71, 2.71, 2.71, 2.71, 2.71, 2.71, 2.71, 2.71, 2.71]}, "guest_Voronoi_volume_A3": 14.0, "largest_move_of_the_host_A": 0.01, "guest_Bader_charge_e": 0.38}}], "at_the_boundary": [{"form": "in place of Ir, 2.8 Å from the plane (the tightest site)", "such_places_per_nm2": 11.05, "r²SCAN": {"site_without_the_guest": {"neighbours": "12 Ir at a mean 2.71 Å", "Voronoi_volume_A3": 14.1}, "guest_to_neighbours_A": {"Ir": [2.65, 2.66, 2.66, 2.7, 2.7, 2.7, 2.71, 2.71, 2.73, 2.74, 2.74, 2.74]}, "guest_Voronoi_volume_A3": 13.9, "largest_move_of_the_host_A": 0.02, "guest_Bader_charge_e": 0.37, "segregation_energy_eV": 0.02}}, {"form": "in place of Ir, 3.7 Å from the plane", "such_places_per_nm2": 11.05, "r²SCAN": {"site_without_the_guest": {"neighbours": "12 Ir at a mean 2.72 Å", "Voronoi_volume_A3": 14.2}, "guest_to_neighbours_A": {"Ir": [2.68, 2.68, 2.68, 2.68, 2.69, 2.69, 2.69, 2.71, 2.71, 2.74, 2.74, 2.79]}, "guest_Voronoi_volume_A3": 14.0, "largest_move_of_the_host_A": 0.02, "guest_Bader_charge_e": 0.38, "segregation_energy_eV": 0.02}}, {"form": "in place of Ir, 1.4 Å from the plane", "such_places_per_nm2": 11.05, "r²SCAN": {"site_without_the_guest": {"neighbours": "11 Ir at a mean 2.68 Å", "Voronoi_volume_A3": 14.3}, "guest_to_neighbours_A": {"Ir": [2.61, 2.61, 2.64, 2.68, 2.68, 2.68, 2.68, 2.7, 2.7, 2.71, 2.71]}, "guest_Voronoi_volume_A3": 14.2, "largest_move_of_the_host_A": 0.02, "guest_Bader_charge_e": 0.37, "segregation_energy_eV": 0.08}}, {"form": "in place of Ir, 2.0 Å from the plane (the roomiest site)", "such_places_per_nm2": 11.05, "r²SCAN": {"site_without_the_guest": {"neighbours": "11 Ir at a mean 2.73 Å", "Voronoi_volume_A3": 15.3}, "guest_to_neighbours_A": {"Ir": [2.69, 2.7, 2.7, 2.7, 2.7, 2.71, 2.71, 2.71, 2.71, 2.79, 2.79]}, "guest_Voronoi_volume_A3": 15.1, "largest_move_of_the_host_A": 0.02, "guest_Bader_charge_e": 0.37, "segregation_energy_eV": 0.15}}, {"form": "in place of Ir, 0.5 Å from the plane", "such_places_per_nm2": 11.05, "r²SCAN": {"site_without_the_guest": {"neighbours": "10 Ir at a mean 2.69 Å", "Voronoi_volume_A3": 15.2}, "guest_to_neighbours_A": {"Ir": [2.61, 2.62, 2.65, 2.65, 2.67, 2.67, 2.69, 2.71, 2.71, 2.78]}, "guest_Voronoi_volume_A3": 15.0, "largest_move_of_the_host_A": 0.02, "guest_Bader_charge_e": 0.39, "segregation_energy_eV": 0.18}}], "lowest_form": {"segregation_energy_eV": {"r²SCAN": 0.02, "PBEsol": 0.01, "RPBE": 0.01}, "agreement": "In r²SCAN, PBEsol and RPBE the value is within 0.05 eV of zero."}, "cohesion": {"method": "The cell is parted at the weakest cut that was found for the clean boundary (others may be as weak) by 13 Å of vacuum, with a dipole correction, and relaxed. The change in the work of separation is the guest's energy on the faces less that in its lowest form at the boundary (Rice and Wang's measure), so a positive one strengthens it and a negative one embrittles it. This is ideal brittle parting, with no plasticity, and it matters only as far as the guest gathers there. r²SCAN relaxed 3 of the potential's forms on the faces.", "lab_check": "This sort passed its lab check, of the sign of a guest's effect on cohesion in metals. Most of those measurements are loose, and the size of the change is unchecked.", "with_the_guest_in_its_lowest_form_on_or_just_under_either_face": {"form": "in place of Ir, 2.2 Å beneath the outermost plane of a face", "r²SCAN": {"site_without_the_guest": {"neighbours": "12 Ir at a mean 2.70 Å", "Voronoi_volume_A3": 13.9}, "guest_to_neighbours_A": {"Ir": [2.58, 2.58, 2.67, 2.68, 2.7, 2.7, 2.71, 2.71, 2.73, 2.74, 2.74, 2.74]}, "guest_Voronoi_volume_A3": 13.7, "largest_move_of_the_host_A": 0.02, "guest_Bader_charge_e": 0.43, "change_in_work_function_eV": -0.02, "segregation_energy_eV": -0.05}, "change_in_work_of_separation_eV_per_guest": {"r²SCAN": -0.07, "PBEsol": -0.05, "RPBE": -0.06}, "at_this_coverage": {"r²SCAN": {"J_m2": -0.02, "percent_of_the_clean_work": -0.3}}, "agreement": "In r²SCAN and RPBE it lowers the work of separation of the boundary. In PBEsol the value is within 0.05 eV of zero. They span 0.02 eV, or 29% of the largest."}, "with_the_guest_left_where_that_cut_finds_it": "the same form"}, "structure": {"about": "The lowest form at the boundary, relaxed in r²SCAN, in Å, from the guest outwards. The boundary is normal to z.", "cell": [[5.438, 6.66, 0.0], [-5.438, 6.66, 0.0], [0.0, 0.0, 25.569]], "atoms": "Ru 0.00 0.00 0.00; Ir 0.00 2.22 1.45; Ir -1.35 0.06 2.28; Ir 1.36 0.06 2.28; Ir -1.35 -2.19 0.81; Ir 0.00 -2.21 -1.55; Ir 1.36 -2.19 0.82; Ir -2.71 0.00 -0.01; Ir 2.71 0.00 -0.01; Ir -1.35 -0.01 -2.38; Ir -1.35 2.22 -0.87; Ir 1.36 -0.01 -2.38; Ir 1.36 2.22 -0.87; Ir -2.71 2.22 1.45; Ir 2.72 2.22 1.45; Ir -2.71 -2.21 -1.56; Ir 2.72 -2.21 -1.56; Ir 0.00 2.20 -3.20; Ir 0.00 -1.11 4.19; Ir 0.00 -4.44 1.45; Ir -4.08 0.06 2.29; Ir 4.08 0.06 2.29; Ir -1.35 -2.22 -3.92; Ir 1.36 -2.22 -3.92; Ir 0.00 4.44 -1.56; Ir -1.36 -4.43 -0.87; Ir 1.36 -4.43 -0.87; Ir -4.07 -0.01 -2.39; Ir 4.08 -0.01 -2.39; Ir 0.00 -0.01 -4.73; Ir -1.36 4.46 0.82; Ir 1.36 4.46 0.82; Ir -2.71 2.21 -3.20; Ir 2.72 2.21 -3.20; Ir -1.36 -3.28 3.37; Ir 1.36 -3.28 3.37; Ir -1.36 3.38 3.37; Ir 1.36 3.38 3.37; Ir -2.72 -1.11 4.20; Ir 2.72 -1.11 4.20; Ir -1.36 1.13 4.84; Ir 1.36 1.13 4.84; Ir -2.72 0.00 -4.74; Ir 2.72 0.00 -4.74; Ir 0.00 -4.46 -3.21; Ir -1.36 4.44 -3.92; Ir 1.36 4.44 -3.92; Ir -1.35 2.21 -5.56; Ir 1.36 2.21 -5.56; Ir -4.08 1.13 4.84; Ir 4.08 1.13 4.84; Ir 0.00 3.32 5.67; Ir 0.00 -3.34 5.67; Ir 0.00 -2.24 -6.25; Ir 0.00 6.66 -0.01; Ir -1.36 -1.11 6.52; Ir 1.36 -1.11 6.52; Ir 0.00 5.55 4.20; Ir -2.72 3.32 5.67; Ir 2.72 3.32 5.67; Ir -2.71 -2.24 -6.25; Ir 2.72 -2.24 -6.25; Ir -1.35 -0.01 -7.11; Ir 1.37 -0.01 -7.11; Ir -1.35 -4.45 -5.56; Ir 1.36 -4.45 -5.56; Ir 0.00 1.11 7.23; Ir 0.00 4.42 -6.25; Ir -4.07 -1.11 6.52; Ir 4.08 -1.11 6.52; Ir -2.72 1.11 7.22; Ir 2.72 1.11 7.22; Ir 0.00 6.65 -4.74; Ir -4.07 -0.01 -7.11; Ir 4.09 -0.01 -7.11; Ir 0.01 2.19 -7.94; Ir -2.71 2.19 -7.94; Ir 2.72 2.19 -7.94; Ir -1.36 3.32 8.04; Ir 1.36 3.32 8.04; Ir -1.36 -3.34 8.04; Ir 1.36 -3.34 8.04; Ir 0.00 -1.13 8.86; Ir -1.35 -2.24 -8.58; Ir 1.37 -2.23 -8.58; Ir 0.00 -5.55 7.22; Ir 0.01 -4.47 -7.94; Ir -2.72 -1.13 8.86; Ir 2.72 -1.13 8.86; Ir 0.01 -0.07 -9.41; Ir -1.36 1.11 9.58; Ir 1.36 1.11 9.58; Ir -1.35 4.42 -8.58; Ir 1.37 4.42 -8.58; Ir -2.71 -0.07 -9.41; Ir 2.72 -0.07 -9.41; Ir 0.00 5.53 8.86; Ir -4.07 1.11 9.58; Ir 4.08 1.11 9.58; Ir 0.00 3.32 10.40; Ir 0.00 -3.34 10.40; Ir 0.01 3.26 -10.49; Ir 0.01 -3.40 -10.49; Ir -2.72 3.32 10.40; Ir 2.72 3.32 10.40; Ir -2.71 3.26 -10.49; Ir 2.72 3.26 -10.49; Ir -1.35 -1.13 11.22; Ir 1.36 -1.13 11.22; Ir -1.35 1.09 -11.33; Ir 1.37 1.09 -11.33; Ir 0.01 6.59 -9.41; Ir 0.00 1.09 11.92; Ir -4.07 -1.13 11.22; Ir 4.08 -1.13 11.22; Ir 0.01 -1.14 -11.96; Ir -4.07 1.10 -11.33; Ir 4.08 1.09 -11.33; Ir -2.71 1.09 11.92; Ir 2.72 1.09 11.92; Ir -2.71 -1.14 -11.97; Ir 2.72 -1.14 -11.97; Ir 0.00 -5.57 11.92; Ir 0.01 5.52 -11.97; Ir -1.35 3.32 12.77; Ir 1.37 3.32 12.77; Ir -1.35 -3.34 12.77; Ir 1.37 -3.34 12.77"}, "run_times": ["relaxations with the learned potential PET-MAD, which propose the guest's sites, 3 runs (108 to 128 atoms): 124 to 188 s each on 16 vCPUs (AMD EPYC).", "r²SCAN relaxation, 4 runs (108 to 109 atoms): 135 to 591 s each on 8 vCPUs (AMD EPYC).", "r²SCAN single point, with a search for lower electronic states, in the DFT code, 6 runs (108 to 128 atoms): 302 to 2,608 s each on 16 vCPUs (AMD EPYC, Intel Xeon).", "r²SCAN single point, with a search for lower electronic states, in the DFT code, 3 runs (108 to 128 atoms): 47 to 75 s each on one H200.", "PBEsol stresses of the perfect crystal, for its lattice, in the DFT code (1 atoms): 5 s on 16 vCPUs (AMD EPYC).", "PBEsol single point, with a search for lower electronic states, in the DFT code, 2 runs (108 atoms): 196 to 259 s each on 8 vCPUs (AMD EPYC).", "RPBE stresses of the perfect crystal, for its lattice, in the DFT code (1 atoms): 5 s on 16 vCPUs (AMD EPYC).", "RPBE single point, with a search for lower electronic states, in the DFT code, 2 runs (108 atoms): 175 to 401 s each on 8 vCPUs (AMD EPYC).", "r²SCAN relaxation (128 atoms): 15 s on one H200.", "r²SCAN relaxation, 11 runs (128 atoms): 236 to 863 s each on 16 vCPUs (AMD EPYC, Intel Xeon).", "PBEsol single point, with a search for lower electronic states, in the DFT code, 3 runs (128 atoms): 436 to 1,622 s each on 16 vCPUs (AMD EPYC, Intel Xeon).", "RPBE single point, with a search for lower electronic states, in the DFT code, 3 runs (128 atoms): 588 to 2,118 s each on 16 vCPUs (AMD EPYC, Intel Xeon).", "r²SCAN single point, with a search for lower electronic states, in the DFT code (128 atoms): 93 s on one H100.", "PBEsol single point, with a search for lower electronic states, in the DFT code (128 atoms): 32 s on one H100.", "RPBE single point, with a search for lower electronic states, in the DFT code (128 atoms): 29 s on one H100."]}